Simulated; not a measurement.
{"series": "Substitutional Fe at the 1/2⟨111⟩ screw dislocation in bcc elements", "what_changes": "the host", "about": "These values are gathered from the members' own records, and the series may have further members that aren't given here. A pair of members is compared in the methods that have both. The methods disagree on it if two put it in opposite orders, each by more than any stated margin, and it's otherwise too close to tell if one is within that margin. Signs are counted likewise. A percentage is null where the mean size is within the margin. Agreement between methods doesn't show that they're right.", "quantities": [{"quantity": "the binding energy at the best place found, in eV (positive for attraction)", "methods_and_checks": ["Plane-wave PAW DFT, on periodic arrays of dislocations 1 to 4 nm apart. PBEsol relaxed the structures, or RPBE those of Fe, Co and Ni, and the other methods are single points. This kind of calculation narrowly missed its check against measurements. r²SCAN gave 9 of 13 bindings within a factor of 1.5 (median error 18%), while H in Al, N in Fe, O in Ta and Ag in Al were 36 to 70% too weak. Differences between like cases had 13 of 16 signs right, but a median error of 53%, where 50% was allowed. That covers only the hosts Al, Fe, Ni, Cu, Ag, Ta and W."], "members": [{"member": "Nb", "note": "Its record lists doubts.", "PBEsol": -0.02, "r²SCAN": 0.01, "RPBE": 0.0}, {"member": "Mo", "PBEsol": 0.48, "r²SCAN": 0.4, "RPBE": 0.42}, {"member": "Ta", "note": "Its record lists doubts.", "PBEsol": 0.01, "r²SCAN": 0.08, "RPBE": 0.02}, {"member": "W", "PBEsol": 0.58, "r²SCAN": 0.5, "RPBE": 0.5}], "agreement": {"margin": 0.03, "all methods": {"on_each_member's_sign": {"agree": 2, "disagree": 0, "too_close_to_tell": 2}, "on_each_pair's_order": {"agree": 5, "disagree": 0, "too_close_to_tell": 1}}, "r²SCAN against PBEsol": {"on_each_member's_sign": {"agree": 2, "disagree": 0, "too_close_to_tell": 2}, "on_each_pair's_order": {"agree": 5, "disagree": 0, "too_close_to_tell": 1}, "mean_difference": -0.015, "mean_absolute_difference_as_percent_of_the_mean_size": 23.9, "mean_absolute_difference_in_changes_between_members_as_percent_of_their_mean_size": 24.7}, "RPBE against PBEsol": {"on_each_member's_sign": {"agree": 2, "disagree": 0, "too_close_to_tell": 2}, "on_each_pair's_order": {"agree": 5, "disagree": 0, "too_close_to_tell": 1}, "mean_difference": -0.0275, "mean_absolute_difference_as_percent_of_the_mean_size": 15.6, "mean_absolute_difference_in_changes_between_members_as_percent_of_their_mean_size": 16.3}}}]}